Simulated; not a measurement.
{"formula": "Pd8In2P", "space_group": "P4/mmm", "property": "orbital make-up of the electronic states", "method": {"name": "r²SCAN, with Löwdin's projections of the states", "program": "our DFT code", "known_error": "In our tests on 61 crystals, our DFT code and VASP agreed within 0.05 eV on a centre and 1 point on a share nine times in ten, but another choice of orbitals often changes a share by 10 to 60% of itself, and typically moves a centre by 0.1 eV, or by 0.3 for an early metal's d and 0.7 for a metal's p."}, "notes": ["Our DFT code projects the states on free atoms' orbitals, made orthogonal by Löwdin's method, and our own script averages over energy, so counts and shares are approximate.", "A shell's centre is the mean energy of the middle 80% of its filled states, over all its element's atoms, and its marks are the means around their 10% and 90% points. Its count includes its share of the bonds, so a formally empty shell has one too.", "Energies are from the Fermi level, and states are counted down to −12 eV, or −17 for In 5s, In 5p and P 3p. A shell may have gaps between its marks, so its centre is a mean and needn't be a level. Weight in a distant band can pull a mark far out, and the centre too.", "Densities of states are of both spins, and are converged to about 5%, except beside narrow peaks and in dips. Those at the Fermi level are averaged over about 0.1 eV, so beside a steep edge they take in its tail.", "The rest of the states lies in shells that aren't named, such as most elements' outer s, or in no orbital, as between the atoms. Most metals' empty p shells aren't projected on, so their neighbours' counts and shares take in part of that weight.", "These states are calculated without spin–orbit coupling, which would split In 5p."], "structure": {"cell": {"a": 3.958, "c": 11.005}, "sites": [["Pd", "2e", 0, 0.5, 0.5], ["Pd", "2g", 0, 0, 0.3149], ["Pd", "4i", 0, 0.5, 0.1268], ["In", "2h", 0.5, 0.5, 0.3164], ["P", "1a", 0, 0, 0]], "relaxed_in": "r²SCAN", "starting_structure": "a guess, made by putting other elements into a structure that a learned potential had relaxed, and scaling its cell"}, "values": {"filled_shells": {"Pd 4d": {"electrons_per_atom": 9.3, "centre_eV": -2.86, "lower_mark_eV": -4.9, "upper_mark_eV": -1.1}, "In 5s": {"electrons_per_atom": 1.1, "centre_eV": -6.03, "lower_mark_eV": -7.9, "upper_mark_eV": -0.8}, "In 5p": {"electrons_per_atom": 1.9, "centre_eV": -3.67, "lower_mark_eV": -5.8, "upper_mark_eV": -1.1}, "P 3p": {"electrons_per_atom": 3.5, "centre_eV": -5.24, "lower_mark_eV": -6.8, "upper_mark_eV": -1.0}}, "states_at_the_fermi_level_per_eV_per_atom": 0.25, "mean_states_per_eV_per_atom_in_ranges_from_the_fermi_level": {"−1.5 to 0 eV": 0.9, "−0.3 to 0 eV": 0.28, "0 to 0.3 eV": 0.23, "0 to 1.5 eV": 0.3}, "shares_at_the_fermi_level_percent": {"Pd 4d": 50, "In 5p": 11, "P 3p": 9, "In 5s": 9, "the rest": 21}, "states_at_the_fermi_level_per_eV_per_atom_of_its_element": {"Pd 4d": 0.17, "In 5s": 0.12, "In 5p": 0.15, "P 3p": 0.25}}, "ground_state": {"method": "r²SCAN", "program": "our DFT code", "energy_above_hull_meV_per_atom": 6, "magnetic_order": "none"}, "notes_on_the_results": {"notes": ["Within 1.5 eV of the Fermi level the density of states, per eV and atom and averaged over about 0.1 eV, is highest (1.64) at the lower end of that range. Within 1.5 eV of the Fermi level it is lowest (0.20) at +0.30 eV."]}, "run_times": {"this_property": ["Our DFT code, r²SCAN single point with density of states (11 atoms, 324 k-points, 1,734-point k-mesh for the density of states): 15 s on 16 vCPUs (AMD EPYC)."]}}